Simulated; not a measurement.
{"series": "Single impacts of an atom at 25 eV on a free sheet of graphene, along the normal, aimed at point 1 of an evenly scattered sequence", "what_changes": "the projectile", "about": "These values are gathered from the members' own records, and the series may have further members that aren't given here. A pair of members is compared in the methods that have both. The methods disagree on it if two put it in opposite orders, each by more than any stated margin, and it's otherwise too close to tell if one is within that margin. Signs are counted likewise. A percentage is null where the mean size is within the margin. Agreement between methods doesn't show that they're right.", "quantities": [{"quantity": "the share of its energy that the projectile takes away, in %", "methods_and_checks": [{"for": ["H", "F", "Cl"], "about": "Each value is from one trajectory of a neutral atom into a slab at rest, by Born–Oppenheimer dynamics in VASP in the functional that is named. It hasn't been checked against measurements. The periodic cells are small, which can change what leaves and the damage. Such cells were tested against much larger ones with Ar, on a learned potential. Where either cell lost an atom off its top, both lost as many in about 70%. The counts of broken bonds differed by 28% of their mean. Bonds are judged by distance."}, {"for": ["Ar", "Kr", "Xe"], "about": "Each value is from one trajectory of a neutral atom into a slab at rest, by Born–Oppenheimer dynamics in VASP in the functional that is named. In r²SCAN this method passed our check against measured scattering and trapping of noble gases on graphite, which doesn't test damage or sputtering. The periodic cells are small, which can change what leaves and the damage. Such cells were tested against much larger ones with Ar, on a learned potential. Where either cell lost an atom off its top, both lost as many in about 70%. The counts of broken bonds differed by 28% of their mean. Bonds are judged by distance."}], "members": [{"member": "H", "note": "In r²SCAN: The H goes right through the slab, and keeps 24.90 eV (99.6% of its energy). Nothing else leaves within 70 fs. No bond is left broken or new. Its own record lists a doubt.", "r²SCAN": 99.6}, {"member": "F", "note": "In r²SCAN: The F goes right through the slab, and keeps 3.30 eV (13.2% of its energy). Nothing else leaves within 185 fs. No bond is left broken or new.", "r²SCAN": 13.2}, {"member": "Cl", "note": "In r²SCAN: The Cl is reflected, and keeps 1.33 eV (5.3% of its energy). Nothing else leaves within 163 fs. No bond is left broken or new.", "r²SCAN": 5.3}, {"member": "Ar", "note": "In r²SCAN: The Ar is reflected, and keeps 1.60 eV (6.4% of its energy). Nothing else leaves within 158 fs. No bond is left broken or new.", "r²SCAN": 6.4}, {"member": "Kr", "note": "In r²SCAN: The Kr is reflected, and keeps 0.93 eV (3.7% of its energy). Nothing else leaves within 262 fs. No bond is left broken or new.", "r²SCAN": 3.7}, {"member": "Xe", "note": "It's left out, since part of the rebound probably comes from the small cell. Its own record lists a doubt."}]}, {"quantity": "the projectile's greatest depth beneath the host's highest atom, in Å", "methods_and_checks": [{"for": ["H", "F", "Cl"], "about": "Each value is from one trajectory of a neutral atom into a slab at rest, by Born–Oppenheimer dynamics in VASP in the functional that is named. It hasn't been checked against measurements."}, {"for": ["Ar", "Kr", "Xe"], "about": "Each value is from one trajectory of a neutral atom into a slab at rest, by Born–Oppenheimer dynamics in VASP in the functional that is named. In r²SCAN this method passed our check against measured scattering and trapping of noble gases on graphite, which doesn't test damage or sputtering."}], "members": [{"member": "H", "note": "It goes right through the slab. Its own record lists a doubt."}, {"member": "F", "note": "It goes right through the slab."}, {"member": "Cl", "r²SCAN": -0.49}, {"member": "Ar", "r²SCAN": -0.85}, {"member": "Kr", "r²SCAN": -0.77}, {"member": "Xe", "note": "Its own record lists a doubt.", "r²SCAN": -0.63}]}, {"quantity": "the greatest kinetic energy of any of the slab's atoms, in eV", "methods_and_checks": [{"for": ["H", "F", "Cl"], "about": "Each value is from one trajectory of a neutral atom into a slab at rest, by Born–Oppenheimer dynamics in VASP in the functional that is named. It hasn't been checked against measurements."}, {"for": ["Ar", "Kr", "Xe"], "about": "Each value is from one trajectory of a neutral atom into a slab at rest, by Born–Oppenheimer dynamics in VASP in the functional that is named. In r²SCAN this method passed our check against measured scattering and trapping of noble gases on graphite, which doesn't test damage or sputtering."}], "members": [{"member": "H", "note": "Its own record lists a doubt.", "r²SCAN": 0.03}, {"member": "F", "r²SCAN": 3.5}, {"member": "Cl", "r²SCAN": 2.42}, {"member": "Ar", "r²SCAN": 2.69}, {"member": "Kr", "r²SCAN": 2.14}, {"member": "Xe", "note": "Its own record lists a doubt.", "r²SCAN": 1.63}]}, {"quantity": "the potential energy at the step with the greatest force on the projectile, in eV", "methods_and_checks": ["Single points in VASP on structures from one r²SCAN trajectory for each member, counted from the slab at rest and the projectile far away. All the methods share those structures, and what an impact leaves is partly chance, so their agreement doesn't make a jump between members a trend. No such energy has been checked against a measurement."], "members": [{"member": "H", "note": "Its own record lists a doubt.", "r²SCAN": 3.0, "r²SCAN+rVV10": 2.98, "PBEsol": 2.55, "RPBE": 3.08}, {"member": "F", "r²SCAN": 12.71, "r²SCAN+rVV10": 12.62, "PBEsol": 11.47, "RPBE": 12.93}, {"member": "Cl", "r²SCAN": 13.77, "r²SCAN+rVV10": 13.61, "PBEsol": 12.44, "RPBE": 13.96}, {"member": "Ar", "r²SCAN": 13.87, "r²SCAN+rVV10": 13.71, "PBEsol": 12.82, "RPBE": 14.06}, {"member": "Kr", "r²SCAN": 11.47, "r²SCAN+rVV10": 11.28, "PBEsol": 10.52, "RPBE": 11.66}, {"member": "Xe", "note": "Its own record lists a doubt.", "r²SCAN": 9.85, "r²SCAN+rVV10": 9.6, "PBEsol": 8.88, "RPBE": 9.96}], "agreement": {"margin": 0.2, "all methods": {"on_each_member's_sign": {"agree": 6, "disagree": 0}, "on_each_pair's_order": {"agree": 14, "disagree": 0, "too_close_to_tell": 1}}, "r²SCAN+rVV10 against r²SCAN": {"on_each_member's_sign": {"agree": 6, "disagree": 0}, "on_each_pair's_order": {"agree": 14, "disagree": 0, "too_close_to_tell": 1}, "mean_difference": -0.145, "mean_absolute_difference_as_percent_of_the_mean_size": 1.3, "mean_absolute_difference_in_changes_between_members_as_percent_of_their_mean_size": 2.2}, "PBEsol against r²SCAN": {"on_each_member's_sign": {"agree": 6, "disagree": 0}, "on_each_pair's_order": {"agree": 14, "disagree": 0, "too_close_to_tell": 1}, "mean_difference": -0.998, "mean_absolute_difference_as_percent_of_the_mean_size": 9.3, "mean_absolute_difference_in_changes_between_members_as_percent_of_their_mean_size": 7.9}, "RPBE against r²SCAN": {"on_each_member's_sign": {"agree": 6, "disagree": 0}, "on_each_pair's_order": {"agree": 14, "disagree": 0, "too_close_to_tell": 1}, "mean_difference": 0.163, "mean_absolute_difference_as_percent_of_the_mean_size": 1.5, "mean_absolute_difference_in_changes_between_members_as_percent_of_their_mean_size": 1.4}}}]}